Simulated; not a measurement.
{"material": "Pm-3m SrHg(111) on Pnma GeS(100)", "family": "metals on semiconductors and insulators", "design": {"substrate": "GeS", "film": "SrHg", "fit": 1}, "method": "One abrupt interface between two stoichiometric slabs in vacuum, at 0 K, with the film strained to the substrate. Indices are on the axes of each space group's standard setting. Each crystal was relaxed beforehand in r²SCAN+rVV10 in VASP. The learned potential PET-MAD ranked its faces and endings, and with D3 chose the arrangement, and but for magnetic metals and some other magnets set the film's thinning and inner displacements and each slab's far face, which DFT holds as they are. r²SCAN+rVV10 in our DFT code (PAW, 480 eV, dipole correction) relaxed up to 6 Å on each side of the interface, and the same atoms of each slab alone, for up to three pairs of endings. The values are those of the pair with the highest work of separation less the cost of its two cuts, which is the potential's less what the bare slabs gain in DFT. Band edges are those of the unstrained bulk crystals in HSE06, plus any spin–orbit shift from r²SCAN in VASP, lined up by the atoms' potentials in each slab's middle, and followed to the interface along any field there.", "check_against_measurements": {"summary": "The barriers were compared with published measurements on 249 pairs, whatever face was measured and with a pair's two barriers related by its measured gap, and were 0.45 eV off for electrons and 0.53 for holes (root mean square), with the largest misses on wide gaps. Their differences between two substrates under one metal beat predicting none, though for electrons only narrowly without the gaps of over 5 eV, but those between two metals on one substrate didn't: they were 0.44 eV off against 0.38, though 70% of those measured at 0.2 eV or more had the right sign. The works were compared with those of 62 pairs, mostly from liquid drops on ceramics or glass and then raised by 28% (the median by which the solid metals' calculated surface energies exceed their liquids' measured surface tensions), and were 0.76 J/m² too high on average, most of all on nitrides, SiC and diamond, and their differences were worse than predicting none (1.04 against 0.54 J/m²). The dipole is unchecked. Where two metals' barriers were calculated to differ by 0.65 eV or more, the measured difference was typically a third of that, so a ranking of metals is the calculation's, and may not hold in real contacts. The 25 electron barriers that were calculated at 0.6 eV or less, with 1.5 eV or more for holes, were 0.5 eV too low on average. About a fifth of the library was added after this comparison: most of its magnets, ordered alloys and semimetals, every crystal of over 24 atoms, and those with Pr, Nd or a noble gas. Eleven electron barriers with those metals, seven of them Cr's, were then 0.77 eV off, or 0.43 without Cr on BN, which was 2.2 eV too low. Three more were stopped unfinished.", "properties": {"electron barrier": {"bar": "missed, with an error in a change of substrate of 0.63 eV, against a bar of 0.40 and 1.31 for predicting no change", "least_change_taken_as_resolved": "0.65 eV"}, "hole barrier": {"bar": "missed, with an error in a change of substrate of 0.80 eV, against a bar of 0.40 and 1.71 for predicting no change", "least_change_taken_as_resolved": "0.8 eV"}}, "failed": {"a barrier's change between two metals on one substrate": "an error of 0.44 eV, against a bar of 0.40 and 0.38 for predicting no change", "work of separation": "an error in a change of 1.04 J/m², against a bar of 0.45 and 0.54 for predicting no change"}}, "known_limit": "Against measurements of liquid metals on crystals with a gap, this method's works of separation did worse than predicting no change. They are those of ideal, clean faces, and can be many times the measured ones, above all on diamond, SiC and nitrides.", "warnings": ["Nothing tests how far the two crystals would react in time, or whether this interface could be grown. Other faces, endings or oxygen contents can give very different values."], "caution": "Some of these results are doubtful; see the notes after them.", "substrate": {"formula": "GeS", "space_group": "Pnma", "lattice_lengths_A": [10.519, 3.602, 4.409], "face": "(100)", "cells_in_the_ending": 1, "outer_planes_before_relaxing": "GeS, GeS at 2.5 Å", "on_the_relaxed_bare_face": "each element's outermost atom lies at a depth of 0.0 Å for Ge and 0.3 Å for S", "hse06_gap_eV": 1.69, "r2scan_rvv10_gap_without_spin_orbit_coupling_eV": 1.3, "spin_orbit_coupling_included": true, "bare_ionisation_energy_eV": 5.16, "bare_electron_affinity_eV": 3.47}, "film": {"formula": "SrHg", "space_group": "Pm-3m", "lattice_lengths_A": [3.949, 3.949, 3.949], "face": "(111)", "cells_in_the_ending": 1, "outer_planes_before_relaxing": "Sr, Hg at 1.1 Å, Sr at 2.3 Å", "on_the_relaxed_bare_face": "each element's outermost atom lies at a depth of 0.0 Å for Sr and 1.1 Å for Hg", "note": "The lattice lengths are the unstrained crystal's, and the bare levels the strained film's.", "bare_work_function_eV": 2.57}, "fit": "4 cells of SrHg(111) on 7 of GeS(100), with [1-21] along [012], in 111.2 Å² and 188 atoms; the film is strained by +4.5% and −1.5% in the plane and −0.5% along its normal", "values": {"electron_barrier_eV": 0.69, "hole_barrier_eV": 1.0, "work_of_separation_J_per_m2": 0.97, "shortest_distance_across_A": 2.82, "interface_dipole_eV": -1.59}, "standard_errors": {"work_of_separation_J_per_m2": 0.1, "electron_barrier_eV": 0.17, "hole_barrier_eV": 0.17, "interface_dipole_eV": 0.39, "shortest_distance_across_A": 0.01}, "definitions": {"electron_barrier_eV": "The substrate's conduction edge less the Fermi level.", "hole_barrier_eV": "The Fermi level less the substrate's valence edge.", "work_of_separation_J_per_m2": "The energy to part the interface into two relaxed slabs, with the film still strained.", "shortest_distance_across_A": "The shortest distance between an atom of the substrate and one of the film.", "interface_dipole_eV": "How far joining raises the film's levels against the substrate's, from where a common vacuum level puts them.", "standard_errors": "Rough allowances for tied endings, a field in a slab, charge in r²SCAN's bands or a semimetal's gap on the k-mesh. They aren't statistical, and leave out the method's own error."}, "search": ["the learned potential PET-MAD, with D3's dispersion, relaxed 32 placings of 2 pairs of endings, and has a work of separation of 0.85 J/m² for this one", "GeS ends, before relaxing and in one cell of its face, in GeS, GeS at 2.5 Å", "SrHg ends, before relaxing and in one cell of its face, in Sr, Hg at 1.1 Å, Sr at 2.3 Å"], "other_endings": ["in the same DFT with SrHg ending in Hg, Sr at 1.1 Å, Hg at 2.3 Å, which ranks 0.20 J/m² behind: electron barrier 0.35 eV, hole barrier 1.34 eV, dipole −0.81 eV and work of separation 0.77 J/m², with a bare work function of 3.00 eV for SrHg and Hg–Ge nearest across (its joined cell's furthest atom, of Hg, moved 1.71 Å; less sure, for a rearranged joined cell)", "another pair of endings ties with the first, in this ranking or in the potential's alone, so its values could have come first"], "bonding": "shortest distance across 2.82 Å (Hg–Ge, the film's atom first); contacts within 1.17 times their covalent radii and 0.7 Å of both atoms' shortest: Hg–Ge 0.9 per nm² at 2.82 Å, Sr–S 6.3 per nm² at 2.84–3.12 Å, Sr–Ge 9.9 per nm² at 3.02–3.49 Å", "structure": {"cell_A": [[3.602, 8.819, 0.0], [-10.806, 4.409, 0.0], [0.0, 0.0, 51.84]], "symbols": "Ge S S Ge Ge S S Ge Ge S S Ge Ge S S Ge Ge S S Ge Ge S S Ge Ge S S Ge Ge S S Ge Ge S S Ge Ge S S Ge Ge S S Ge Ge S S Ge Ge S S Ge Ge S S Ge Ge S S Ge Ge S S Ge Ge S S Ge Ge S S Ge Ge S S Ge Ge S S Ge Ge S S Ge Ge S S Ge Ge S S Ge Ge S S Ge Ge S S Ge Ge S S Ge Ge S S Ge Ge S S Ge Ge S S Ge Ge S S Ge Ge S S Ge Ge S S Ge Ge S S Ge Ge S S Ge Ge S S Ge Hg Sr Hg Sr Hg Sr Hg Sr Hg Sr Hg Sr Hg Sr Hg Sr Hg Sr Hg Sr Hg Sr Hg Sr Hg Sr Hg Sr Hg Sr Hg Sr Hg Sr Hg Sr Hg Sr Hg Sr Hg Sr Hg Sr Hg Sr Hg Sr", "substrate_atoms": 140, "positions_from_the_learned_potential_A": [[-4.5, 7.06, 6.67], [-6.3, 8.66, 6.98], [-4.5, 6.47, 9.01], [-6.3, 4.87, 9.31], [-4.5, 8.24, 12.03], [-6.3, 6.64, 12.33], [-4.5, 4.44, 14.4], [-6.3, 6.03, 14.69], [-4.5, 7.19, 17.29], [-6.3, 8.79, 17.59], [-4.5, 6.58, 19.66], [-6.3, 4.99, 19.95], [-4.5, 8.24, 22.55], [-6.3, 6.64, 22.85], [-4.5, 4.44, 24.92], [-6.3, 6.03, 25.21], [-4.49, 6.97, 27.79], [-6.3, 8.56, 28.18], [-4.51, 6.25, 30.28], [-6.29, 4.47, 30.4], [-4.5, 11.46, 6.67], [-9.9, 4.25, 6.98], [-4.5, 10.87, 9.01], [-6.3, 9.28, 9.31], [-8.1, 3.83, 12.03], [-6.3, 11.05, 12.33], [-4.5, 8.85, 14.4], [-6.3, 10.44, 14.69], [-4.5, 11.6, 17.29], [-9.91, 4.38, 17.59], [-4.5, 10.99, 19.66], [-6.3, 9.4, 19.95], [-8.1, 3.83, 22.55], [-6.3, 11.05, 22.85], [-4.5, 8.85, 24.92], [-6.3, 10.44, 25.21], [-4.59, 11.4, 27.82], [-9.91, 4.24, 28.22], [-4.6, 10.79, 30.32], [-6.31, 9.05, 30.5], [-0.9, 7.06, 6.67], [-2.7, 8.66, 6.98], [-0.9, 6.47, 9.01], [-2.7, 4.87, 9.31], [-0.9, 8.24, 12.03], [-2.7, 6.64, 12.33], [-0.9, 4.44, 14.4], [-2.7, 6.03, 14.69], [-0.9, 7.19, 17.29], [-2.7, 8.79, 17.59], [-0.9, 6.58, 19.66], [-2.7, 4.99, 19.95], [-0.9, 8.24, 22.55], [-2.7, 6.64, 22.85], [-0.9, 4.44, 24.92], [-2.7, 6.03, 25.21], [-0.88, 7.04, 27.96], [-2.73, 8.64, 28.17], [-0.88, 6.48, 30.41], [-2.66, 4.82, 30.66], [-4.5, 2.65, 6.67], [-6.3, 4.25, 6.98], [-4.5, 2.06, 9.01], [-2.7, 9.28, 9.31], [-4.5, 3.83, 12.03], [-2.7, 11.05, 12.33], [-0.9, 8.85, 14.4], [-2.7, 10.44, 14.69], [-4.5, 2.78, 17.29], [-6.3, 4.38, 17.59], [-4.5, 2.17, 19.66], [-2.7, 9.4, 19.95], [-4.5, 3.83, 22.55], [-2.7, 11.05, 22.85], [-0.9, 8.85, 24.92], [-2.7, 10.44, 25.21], [-4.42, 2.55, 27.9], [-6.31, 4.13, 28.12], [-4.52, 1.95, 30.4], [-2.85, 9.19, 30.44], [-8.11, 7.06, 6.67], [0.9, 4.25, 6.98], [-8.1, 6.47, 9.01], [-9.9, 4.87, 9.31], [-8.1, 8.24, 12.03], [0.9, 2.24, 12.33], [-8.1, 4.44, 14.4], [-9.91, 6.03, 14.69], [-8.1, 7.19, 17.29], [0.9, 4.38, 17.59], [-8.1, 6.58, 19.66], [-9.91, 4.99, 19.95], [-8.1, 8.24, 22.55], [0.9, 2.24, 22.85], [-8.1, 4.44, 24.92], [-9.91, 6.03, 25.21], [-8.11, 6.98, 27.88], [0.92, 4.25, 28.2], [-8.05, 6.3, 30.37], [-9.88, 4.83, 30.58], [2.7, 7.06, 6.67], [0.9, 8.66, 6.98], [-8.1, 10.87, 9.01], [0.9, 4.87, 9.31], [2.7, 8.24, 12.03], [0.9, 6.64, 12.33], [-8.1, 8.85, 14.4], [0.9, 6.03, 14.69], [2.7, 7.19, 17.29], [0.9, 8.79, 17.59], [-8.1, 10.99, 19.66], [0.9, 4.99, 19.95], [2.7, 8.24, 22.55], [0.9, 6.64, 22.85], [-8.1, 8.85, 24.92], [0.9, 6.03, 25.21], [2.72, 7.09, 27.77], [0.92, 8.65, 28.24], [-8.06, 10.73, 30.28], [0.94, 4.84, 30.5], [-0.9, 2.65, 6.67], [-2.7, 4.25, 6.98], [-0.9, 2.06, 9.01], [0.9, 9.28, 9.31], [-0.9, 3.83, 12.03], [-2.7, 2.24, 12.33], [2.7, 8.85, 14.4], [-2.7, 1.63, 14.69], [-0.9, 2.78, 17.29], [-2.7, 4.38, 17.59], [-0.9, 2.17, 19.66], [0.9, 9.4, 19.95], [-0.9, 3.83, 22.55], [-2.7, 2.24, 22.85], [2.7, 8.85, 24.92], [-2.7, 1.63, 25.21], [-0.89, 2.67, 27.83], [-2.67, 4.21, 28.28], [-0.85, 2.0, 30.31], [1.02, 9.21, 30.58], [-9.26, 5.32, 45.17], [1.89, 9.48, 44.33], [-6.8, 11.34, 43.21], [-9.2, 5.47, 41.97], [-1.7, 0.71, 40.94], [-6.8, 11.36, 39.78], [-9.2, 5.49, 38.65], [-1.69, 0.72, 37.54], [-6.81, 11.39, 36.3], [-9.19, 5.55, 35.32], [-1.63, 0.67, 34.24], [-6.72, 11.44, 32.87], [-3.86, 3.11, 45.17], [-3.51, 11.68, 44.33], [-1.4, 9.14, 43.21], [-3.8, 3.26, 41.97], [-7.1, 2.92, 40.94], [-1.39, 9.16, 39.78], [-3.79, 3.28, 38.65], [-7.08, 2.96, 37.54], [-1.36, 9.16, 36.33], [-3.83, 3.29, 35.25], [-7.07, 3.13, 34.15], [-1.11, 8.85, 32.93], [0.64, 6.42, 45.17], [-2.61, 6.17, 44.33], [-0.5, 3.63, 43.21], [0.7, 6.57, 41.97], [-2.6, 6.22, 40.94], [-0.49, 3.65, 39.78], [0.71, 6.59, 38.65], [-2.6, 6.23, 37.54], [-0.53, 3.63, 36.33], [0.71, 6.55, 35.39], [-2.69, 6.25, 34.23], [-0.59, 3.57, 32.92], [-4.76, 8.62, 45.17], [-8.01, 8.38, 44.33], [-5.9, 5.83, 43.21], [-4.7, 8.78, 41.97], [-8.0, 8.43, 40.94], [-5.9, 5.85, 39.78], [-4.69, 8.79, 38.65], [-7.96, 8.43, 37.56], [-5.84, 5.92, 36.24], [-4.6, 8.93, 35.34], [-8.02, 8.61, 34.3], [-6.06, 6.39, 32.84]], "relaxed_positions_A": [[-4.5, 7.06, 6.67], [-6.3, 8.66, 6.98], [-4.5, 6.47, 9.01], [-6.3, 4.87, 9.31], [-4.5, 8.24, 12.03], [-6.3, 6.64, 12.33], [-4.5, 4.44, 14.4], [-6.3, 6.03, 14.69], [-4.5, 7.19, 17.29], [-6.3, 8.79, 17.59], [-4.5, 6.58, 19.66], [-6.3, 4.99, 19.95], [-4.5, 8.24, 22.55], [-6.3, 6.64, 22.85], [-4.5, 4.44, 24.92], [-6.3, 6.03, 25.21], [-4.43, 7.03, 27.87], [-6.21, 8.64, 28.06], [-4.39, 6.49, 30.25], [-6.46, 3.88, 30.5], [-4.5, 11.46, 6.67], [-9.9, 4.25, 6.98], [-4.5, 10.87, 9.01], [-6.3, 9.28, 9.31], [-8.1, 3.83, 12.03], [-6.3, 11.05, 12.33], [-4.5, 8.85, 14.4], [-6.3, 10.44, 14.69], [-4.5, 11.6, 17.29], [-9.91, 4.38, 17.59], [-4.5, 10.99, 19.66], [-6.3, 9.4, 19.95], [-8.1, 3.83, 22.55], [-6.3, 11.05, 22.85], [-4.5, 8.85, 24.92], [-6.3, 10.44, 25.21], [-4.65, 11.77, 27.59], [-9.94, 4.46, 28.13], [-4.59, 11.12, 30.09], [-6.55, 8.77, 30.38], [-0.9, 7.06, 6.67], [-2.7, 8.66, 6.98], [-0.9, 6.47, 9.01], [-2.7, 4.87, 9.31], [-0.9, 8.24, 12.03], [-2.7, 6.64, 12.33], [-0.9, 4.44, 14.4], [-2.7, 6.03, 14.69], [-0.9, 7.19, 17.29], [-2.7, 8.79, 17.59], [-0.9, 6.58, 19.66], [-2.7, 4.99, 19.95], [-0.9, 8.24, 22.55], [-2.7, 6.64, 22.85], [-0.9, 4.44, 24.92], [-2.7, 6.03, 25.21], [-0.78, 7.28, 27.92], [-2.72, 8.8, 28.07], [-0.85, 6.66, 30.33], [-2.65, 5.06, 30.61], [-4.5, 2.65, 6.67], [-6.3, 4.25, 6.98], [-4.5, 2.06, 9.01], [-2.7, 9.28, 9.31], [-4.5, 3.83, 12.03], [-2.7, 11.05, 12.33], [-0.9, 8.85, 14.4], [-2.7, 10.44, 14.69], [-4.5, 2.78, 17.29], [-6.3, 4.38, 17.59], [-4.5, 2.17, 19.66], [-2.7, 9.4, 19.95], [-4.5, 3.83, 22.55], [-2.7, 11.05, 22.85], [-0.9, 8.85, 24.92], [-2.7, 10.44, 25.21], [-4.47, 2.71, 27.95], [-6.3, 4.36, 28.17], [-4.75, 2.2, 30.38], [-3.05, 9.38, 30.31], [-8.11, 7.06, 6.67], [0.9, 4.25, 6.98], [-8.1, 6.47, 9.01], [-9.9, 4.87, 9.31], [-8.1, 8.24, 12.03], [0.9, 2.24, 12.33], [-8.1, 4.44, 14.4], [-9.91, 6.03, 14.69], [-8.1, 7.19, 17.29], [0.9, 4.38, 17.59], [-8.1, 6.58, 19.66], [-9.91, 4.99, 19.95], [-8.1, 8.24, 22.55], [0.9, 2.24, 22.85], [-8.1, 4.44, 24.92], [-9.91, 6.03, 25.21], [-8.13, 7.04, 28.0], [0.84, 4.27, 28.16], [-8.04, 6.98, 30.4], [-10.22, 5.36, 32.05], [2.7, 7.06, 6.67], [0.9, 8.66, 6.98], [-8.1, 10.87, 9.01], [0.9, 4.87, 9.31], [2.7, 8.24, 12.03], [0.9, 6.64, 12.33], [-8.1, 8.85, 14.4], [0.9, 6.03, 14.69], [2.7, 7.19, 17.29], [0.9, 8.79, 17.59], [-8.1, 10.99, 19.66], [0.9, 4.99, 19.95], [2.7, 8.24, 22.55], [0.9, 6.64, 22.85], [-8.1, 8.85, 24.92], [0.9, 6.03, 25.21], [2.7, 7.4, 27.63], [0.94, 8.82, 28.23], [-8.06, 10.67, 30.13], [0.94, 4.88, 30.44], [-0.9, 2.65, 6.67], [-2.7, 4.25, 6.98], [-0.9, 2.06, 9.01], [0.9, 9.28, 9.31], [-0.9, 3.83, 12.03], [-2.7, 2.24, 12.33], [2.7, 8.85, 14.4], [-2.7, 1.63, 14.69], [-0.9, 2.78, 17.29], [-2.7, 4.38, 17.59], [-0.9, 2.17, 19.66], [0.9, 9.4, 19.95], [-0.9, 3.83, 22.55], [-2.7, 2.24, 22.85], [2.7, 8.85, 24.92], [-2.7, 1.63, 25.21], [-0.89, 2.57, 28.04], [-2.65, 4.24, 28.33], [-0.87, 2.17, 30.54], [1.9, 8.98, 31.45], [-9.27, 5.31, 44.98], [1.89, 9.47, 44.14], [-6.81, 11.34, 43.02], [-9.21, 5.46, 41.78], [-1.7, 0.71, 40.75], [-6.8, 11.36, 39.59], [-9.21, 5.48, 38.46], [-1.69, 0.75, 37.41], [-6.79, 11.43, 36.05], [-9.2, 5.57, 35.11], [-1.6, 0.78, 34.2], [-6.42, 11.17, 32.51], [-3.87, 3.11, 44.98], [-3.52, 11.68, 44.14], [-1.41, 9.13, 43.02], [-3.81, 3.26, 41.78], [-7.11, 2.91, 40.75], [-1.4, 9.15, 39.59], [-3.8, 3.28, 38.46], [-7.11, 2.96, 37.37], [-1.43, 9.17, 36.16], [-3.84, 3.26, 35.1], [-7.02, 2.98, 34.06], [-1.09, 8.84, 32.54], [0.64, 6.41, 44.98], [-2.62, 6.17, 44.14], [-0.51, 3.62, 43.02], [0.69, 6.57, 41.78], [-2.61, 6.22, 40.75], [-0.5, 3.64, 39.59], [0.7, 6.58, 38.46], [-2.59, 6.21, 37.37], [-0.46, 3.7, 36.22], [0.76, 6.66, 35.2], [-2.72, 6.28, 34.14], [-0.69, 3.78, 32.86], [-4.77, 8.62, 44.98], [-8.02, 8.37, 44.14], [-5.91, 5.83, 43.02], [-4.71, 8.77, 41.78], [-8.01, 8.42, 40.75], [-5.9, 5.85, 39.59], [-4.7, 8.79, 38.46], [-7.98, 8.43, 37.38], [-5.86, 5.89, 36.06], [-4.64, 8.86, 35.17], [-8.02, 8.61, 34.13], [-6.13, 6.21, 32.57]], "largest_force_eV_per_A": 0.039}, "notes_on_the_results": {"warnings": ["The joined cell has rearranged, moving an atom of Ge in GeS by 1.7 Å, and another search could end elsewhere.", "The crystals have begun to react or mix, and the values include that. These atoms have lost at least half of their shortest bonds to their own crystal, and are bonded to the other: 1 Ge of GeS (from S to Sr)."]}, "run_times": ["structure search with the learned potential PET-MAD and D3 (188 atoms): 264 s on 16 vCPUs (AMD EPYC).", "r²SCAN+rVV10 potentials and edges of a bulk crystal in our DFT code (8 atoms): 6 s on 16 vCPUs (Intel Xeon).", "HSE06 band edges of a bulk crystal in our DFT code (8 atoms): 6 s on 16 vCPUs (AMD EPYC).", "r²SCAN+rVV10 relaxation of a slab in our DFT code, 3 runs (140 to 188 atoms): 132 to 1,115 s each on 16 vCPUs (AMD EPYC, Intel Xeon).", "r²SCAN+rVV10 single point of a slab in our DFT code, 3 runs (140 to 188 atoms): 259 to 918 s each on 60 vCPUs (AMD EPYC, Intel Xeon).", "r²SCAN+rVV10 relaxation of a slab in our DFT code (48 atoms): 100 s on 16 vCPUs (AMD EPYC).", "r²SCAN+rVV10 single point of a slab in our DFT code, 2 runs (48 atoms): 29 to 32 s each on 16 vCPUs (AMD EPYC).", "r²SCAN+rVV10 relaxation of a slab in our DFT code (48 atoms): 138 s on 16 vCPUs (AMD EPYC)."]}